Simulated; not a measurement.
{"property": "nucleation of a metal on a surface: a small cluster, flat against heaped", "metal": "Al", "atoms": 4, "substrate": "Si(111), with one CH₃ on each top Si atom", "series": ["Al clusters on Si(111), with one CH₃ on each top Si atom, by the number of atoms", "Clusters of 4 atoms on Si(111), with one CH₃ on each top Si atom, by the metal", "Clusters of 4 Al atoms, by the substrate"], "slab": "The slab was cut from the bulk crystal, with 3 bilayers and an H-capped back. The lowest bilayer and its H are held. Its cell has 99 atoms. A cluster on top may be only metastable, and bindings can't be compared between metals here.", "method": "Plane-wave PAW DFT, with a dipole correction, a 2×2 k-mesh and 0.03 eV of Gaussian smearing, from which the energies are extrapolated to none. r²SCAN+rVV10 (cutoff 510 eV) chose the structures. PBEsol (510 eV) and rev-vdW-DF2 (510 eV) relaxed those again wherever they give a value, with no wider search. All are on r²SCAN+rVV10's lattice. HSE06+D3(BJ) (510 eV) gives single points on r²SCAN+rVV10's structures. In the DFT code each final energy had a search for lower electronic states with collinear spins, which doesn't try every magnetic order. There is no spin–orbit, zero-point or thermal term, and no vibrations were calculated. The free atom is in each method's lowest state, which needn't be the real atom's.", "search": "The learned potentials PET-MAD-S v1.6.0 and PET-OMat-S v1.0.0 (with D3) and a third one relaxed 450 random, grown and altered starts, and any that split or came within 4.3 Å of its periodic image was dropped. r²SCAN+rVV10 at 450 eV on a 1×1 k-mesh shifted off Γ began to relax 18 of their low structures, and went on with 8, of which 4 had the full settings. A potential also chose some of the relaxations' steps, but every structure here ends on DFT's own forces (at most 0.06 eV/Å, or 0.08 in the other relaxed methods).", "definitions": "A cluster is heaped if an atom sits on top of others, or stands over 1.2 Å above one and clearly further from the slab, so an upright one counts. Any other is called flat, and can be tilted, puckered or even three-dimensional. Either may be a saddle. One under which a bond of the slab has parted counts apart, as reacted. Reactions, alloying and defects weren't searched for. But for their difference, the energies are of the lower of flat and heaped, and a positive binding is a gain.", "known_errors": "This method missed our own marks against measurements. In r²SCAN+rVV10, dimers' binding on metals had a median error of 47% (0.09 eV; always guessing the measured median gives 34%), too strong in 6 of 14, with the right sign in 10 of 11 changes over 0.1 eV. Lone atoms' binding, nearly all on metals, had a median error of 26% (0.53 eV; always guessing the measured median gives 15%), too strong in 21 of 26, with the right sign in 48 of 62 changes over 0.1 eV. Whether the flat cluster of six is the lower gave the observed wetting in 50 of 59 pairs, and wrongly said 'wets' in 9 and 'does not wet' in 0, while guessing that metals alone are wetted gets 50. No nitride, silica or passivated face was among these. A search of twice the effort from another seed, on 25 random pairs of this sort, ended over 0.1 eV lower for 8 of 129 structures and as much higher for 1 (by at most 1.2 eV, or 11% of that one's binding against free atoms). It found 6 forms that the first hadn't, and missed 3. With a denser mesh (and a metal one layer thicker) or a wider sheet, the binding per atom of 12 clusters of four against free atoms moved by at most 0.09 eV (2%). Heaped less flat moved by at most 0.11 eV (10% of its mean size), but for one case whose new search missed the lowest heap, by 2.0 eV.", "doubts": ["Some of these results are doubtful; see the notes after them."], "energies_eV": {"heaped less flat, for the whole cluster (positive if flat is lower)": {"r²SCAN+rVV10": 0.07, "PBEsol": -0.13, "rev-vdW-DF2": 0.09, "HSE06+D3(BJ)": 0.04}, "binding per atom, against lone adatoms": {"r²SCAN+rVV10": 1.49, "PBEsol": 1.55, "rev-vdW-DF2": 1.35, "HSE06+D3(BJ)": 1.31}, "binding of the last atom, against a lone adatom": {"r²SCAN+rVV10": 2.19, "PBEsol": 2.33, "rev-vdW-DF2": 1.99}, "energy per atom over the bulk metal": {"r²SCAN+rVV10": 2.02, "PBEsol": 2.01, "rev-vdW-DF2": 1.76}, "binding per atom, against free atoms": {"r²SCAN+rVV10": 1.72, "PBEsol": 1.8, "rev-vdW-DF2": 1.58, "HSE06+D3(BJ)": 1.66}, "binding against two clusters, of 2 and 2 atoms": {"r²SCAN+rVV10": 2.82, "PBEsol": 3.01, "rev-vdW-DF2": 2.49, "HSE06+D3(BJ)": 2.26}}, "agreement_on_the_sign": {"heaped less flat, for the whole cluster (positive if flat is lower)": "the methods disagree", "binding per atom, against lone adatoms": "all 4 methods agree"}, "structures_in_r²SCAN+rVV10": {"surface_cell_ang": [[11.53, 0.0], [-5.77, 9.99]], "flat": {"shape": "planar", "raised_atoms": 0, "distances_between_neighbours_ang": [2.54, 2.54, 2.54, 2.54, 2.83], "each_atom's_nearest_in_the_slab_ang": ["H 3.34", "H 3.47", "H 3.43", "H 3.39"], "heights_over_the_clean_slab's_highest_atom_but_H_ang": [3.64, 3.79, 3.77, 3.62], "largest_move_of_a_slab_atom_but_H_ang": 0.02, "bader_charge_e": 0.06, "atoms'_Hirshfeld_moments_muB": [0.3, 0.7, 0.7, 0.3], "moment_of_the_cell_muB": 2.0, "highest_filled_and_lowest_empty_level_on_the_mesh_from_the_vacuum_eV": [-4.22, -4.11], "binding_within_the_cluster_lifted_off_and_frozen_eV": 6.52, "binding_of_that_frozen_cluster_to_the_slab_eV": 0.37, "distance_to_its_periodic_image_ang": 7.8, "atoms_from_its_middle_ang": ["Al -1.69 1.26 -0.06", "Al -0.85 -1.13 0.08", "Al 0.85 1.13 0.07", "Al 1.69 -1.26 -0.09"], "nearest_slab_atoms_ang": ["H -1.86 0.55 -3.32", "H 2.24 -2.09 -3.33", "H 0.35 1.21 -3.33", "H -2.10 2.30 -3.33", "H -0.18 -1.05 -3.32", "H 1.98 0.55 -3.33", "H -1.59 -2.11 -3.33", "H 1.74 2.30 -3.33", "H -3.50 1.22 -3.32", "C -2.49 1.35 -3.71", "H 3.65 -1.04 -3.32", "C 1.35 1.35 -3.72"]}, "heaped": {"shape": "planar", "raised_atoms": 3, "distances_between_neighbours_ang": [2.52, 2.52, 2.53, 2.54, 2.77], "each_atom's_nearest_in_the_slab_ang": ["H 5.02", "H 3.75", "H 3.71", "H 2.47, H 2.49, H 2.49, C 2.59"], "heights_over_the_clean_slab's_highest_atom_but_H_ang": [5.26, 3.85, 3.9, 2.54], "largest_move_of_a_slab_atom_but_H_ang": 0.08, "bader_charge_e": 0.07, "atoms'_Hirshfeld_moments_muB": [0.0, -0.1, 0.1, 0.0], "moment_of_the_cell_muB": 0.0, "highest_filled_and_lowest_empty_level_on_the_mesh_from_the_vacuum_eV": [-4.5, -3.5], "binding_within_the_cluster_lifted_off_and_frozen_eV": 6.52, "binding_of_that_frozen_cluster_to_the_slab_eV": 0.31, "distance_to_its_periodic_image_ang": 7.9, "atoms_from_its_middle_ang": ["Al -0.09 0.23 1.37", "Al 1.89 0.94 -0.04", "Al -1.91 -0.90 0.01", "Al 0.11 -0.27 -1.35"], "nearest_slab_atoms_ang": ["H 0.50 0.69 -3.59", "H -0.94 -0.41 -3.60", "H 0.73 -1.10 -3.61", "C 0.09 -0.27 -3.94"]}}, "states_in_HSE06+D3(BJ)": {"flat": {"moment_of_the_cell_muB": 2.0, "highest_filled_and_lowest_empty_level_on_the_mesh_from_the_vacuum_eV": [-4.48, -3.91]}, "heaped": {"moment_of_the_cell_muB": 0.0, "highest_filled_and_lowest_empty_level_on_the_mesh_from_the_vacuum_eV": [-4.56, -3.36]}, "clean slab": {"band_edges_from_the_vacuum_on_a_3x3_mesh_through_Gamma_eV": [-4.23, -2.56]}, "D3's_part_of_heaped_less_flat_which_can_jump_with_coordination_eV": 0.02}, "lone_adatom": {"binding_against_the_free_atom_eV": {"r²SCAN+rVV10": 0.23, "PBEsol": 0.26, "rev-vdW-DF2": 0.24, "HSE06+D3(BJ)": 0.35}, "in_r²SCAN+rVV10": {"each_atom's_nearest_in_the_slab_ang": ["H 2.68, H 3.00, H 3.06"], "heights_over_the_clean_slab's_highest_atom_but_H_ang": [2.86], "largest_move_of_a_slab_atom_but_H_ang": 0.03, "bader_charge_e": 0.05, "atoms'_Hirshfeld_moments_muB": [0.8], "moment_of_the_cell_muB": 1.0, "highest_filled_and_lowest_empty_level_on_the_mesh_from_the_vacuum_eV": [-3.26, -2.9]}}, "free_atom's_unpaired_electrons": {"r²SCAN+rVV10": 1.0, "PBEsol": 1.0, "rev-vdW-DF2": 1.0, "HSE06+D3(BJ)": 1.0}, "bulk_metal_cohesive_energy_eV": {"r²SCAN+rVV10": 3.74, "PBEsol": 3.81, "rev-vdW-DF2": 3.35}, "clean_slab_in_r²SCAN+rVV10": {"band_edges_from_the_vacuum_on_a_3x3_mesh_through_Gamma_eV": [-3.96, -2.72]}, "other_runs": "Those of the lone adatom, the clean slab and the other references are in this pair's record of two atoms, and each smaller cluster's in its own.", "notes_on_the_results": {"doubts": ["The lone adatom is only metastable. A separate search found one that stretches or opens a bond of the surface, and is more strongly bound by 0.65 eV in r²SCAN+rVV10 (74% of its binding), 0.54 eV in PBEsol (68% of its binding) and 0.40 eV in rev-vdW-DF2 (63% of its binding)."]}, "run_times": ["relaxations with a learned potential, and not DFT, 5 runs (103 atoms): 1 to 18 s each on one shared H100.", "search for a cluster's structures on the learned potential PET-MAD-S v1.6.0 (103 atoms): 538 s on 8 vCPUs (AMD EPYC).", "search for a cluster's structures on the learned potential PET-OMat-S v1.0.0 (103 atoms): 903 s on 8 vCPUs (AMD EPYC).", "r²SCAN+rVV10 points of a first look at a cluster, in the DFT code, 7 runs (103 atoms): 46 to 361 s each on 8 vCPUs (AMD EPYC, Intel Xeon).", "r²SCAN+rVV10 points of a first look at a cluster (first steps chosen on PET-MAD-S v1.6.0, corrected to them), in the DFT code, 6 runs (103 atoms): 83 to 258 s each on 8 vCPUs (AMD EPYC, Intel Xeon).", "r²SCAN+rVV10 points of a first look at a cluster (first steps chosen on PET-OMat-S v1.0.0, corrected to them), in the DFT code, 5 runs (103 atoms): 93 to 219 s each on 8 vCPUs (AMD EPYC, AMD EPYC 9755, Intel Xeon).", "r²SCAN+rVV10 points that relax a cluster (first steps chosen on PET-OMat-S v1.0.0, corrected to them), in the DFT code, 2 runs (103 atoms): 78 to 520 s each on 8 vCPUs (AMD EPYC, Intel Xeon).", "r²SCAN+rVV10 points that relax a cluster (first steps chosen on PET-MAD-S v1.6.0, corrected to them), in the DFT code (103 atoms): 311 s on 8 vCPUs (AMD EPYC).", "r²SCAN+rVV10 points that relax a cluster, in the DFT code, 2 runs (103 atoms): 47 to 80 s each on 8 vCPUs (AMD EPYC, Intel Xeon).", "r²SCAN+rVV10 points that relax a cluster, with the search for lower states, in the DFT code, 3 runs (103 atoms): 252 to 1,184 s each on 16 vCPUs (AMD EPYC, Intel Xeon, Intel Xeon 6975P-C).", "r²SCAN+rVV10 points that relax a cluster, with the search for lower states (first steps chosen on PET-OMat-S v1.0.0, corrected to them), in the DFT code (103 atoms): 1,242 s on 16 vCPUs (AMD EPYC 9755).", "PBEsol points that relax a cluster, with the search for lower states, in the DFT code, 2 runs (103 atoms): 105 to 171 s each on 16 vCPUs (AMD EPYC).", "rev-vdW-DF2 points that relax a cluster, with the search for lower states, in the DFT code, 2 runs (103 atoms): 149 to 378 s each on 16 vCPUs (AMD EPYC, Intel Xeon).", "HSE06+D3(BJ) single point of a cluster on its slab, with the search for lower states, in the DFT code, 2 runs (103 atoms): 525 to 1,191 s each on 32 vCPUs (AMD EPYC, AMD EPYC 9755).", "r²SCAN+rVV10 single points of a cluster lifted off its slab, with the search for lower states, in the DFT code, 2 runs (4 atoms): 120 to 183 s each on 8 vCPUs (AMD EPYC 9755)."]}